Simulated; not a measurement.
{"material": "F-43m GaP(110) on Pnma LaCrO₃(001)", "family": "junctions of semiconductors and insulators", "design": {"substrate": "LaCrO3", "film": "GaP", "fit": 1}, "method": "One abrupt interface between two stoichiometric slabs in vacuum, at 0 K, with the film strained to the substrate. Indices are on the axes of each space group's standard setting. Each crystal was relaxed beforehand in r²SCAN+rVV10 in VASP. The learned potential PET-MAD ranked its faces and endings, and with D3 chose the arrangement, and but for magnetic metals and some other magnets set the film's thinning and inner displacements and each slab's far face, which DFT holds as they are. r²SCAN+rVV10 in our DFT code (PAW, 480 eV, dipole correction) relaxed up to 6 Å on each side of the interface, and the same atoms of each slab alone, for up to three pairs of endings. The values are those of the pair with the highest work of separation less the cost of its two cuts, which is the potential's less what the bare slabs gain in DFT. Band edges are those of the unstrained bulk crystals in HSE06, plus any spin–orbit shift from r²SCAN in VASP, lined up by the atoms' potentials in each slab's middle, and followed to the interface along any field there.", "check_against_measurements": {"summary": "The valence offsets were compared with published measurements on 103 pairs, whatever face was measured, and the conduction offsets on 40, many of them derived from measured gaps. They were 0.91 and 0.93 eV off (root mean square). Half of the valence offsets were within 0.38 eV, but 19 missed by over 1 eV, and the worst by 3.9 eV. Sorted afterwards, those with a face that is said to be made neutral by a partly filled plane, or with a warning of a field, did no better than predicting no change, and those with a gap of over 6 eV were about 1.2 eV off. The work and the dipole are unchecked. About a fifth of the library was added after this comparison: most of its magnets, ordered alloys and semimetals, every crystal of over 24 atoms, and those with Pr, Nd or a noble gas.", "properties": {"valence offset": {"bar": "missed, with a mean error in a change of 0.92 eV, against a bar of 0.35 and 1.76 for predicting no change", "least_change_taken_as_resolved": "0.95 eV"}, "conduction offset": {"bar": "missed, with a mean error in a change of 0.70 eV, against a bar of 0.35 and 1.42 for predicting no change", "least_change_taken_as_resolved": "0.95 eV"}}}, "known_limit": "Our DFT code often warns that a k-mesh, which is shifted off Γ, lacks the crystal's symmetry. For 107 bulk crystals with that warning, the HSE06 gaps were within 0.1 eV of VASP's. Its effect on the slabs is untested.", "warnings": ["HSE06 can miss a magnet's gap by over 1 eV. It makes those of iron(III)'s and chromium(III)'s oxides too wide, and those of manganese(II)'s compounds too narrow.", "Nothing tests how far the two crystals would react in time, or whether this interface could be grown. Other faces, endings or oxygen contents can give very different values."], "caution": "Some of these results are doubtful; see the notes after them.", "substrate": {"formula": "LaCrO3", "space_group": "Pnma", "lattice_lengths_A": [5.47, 7.74, 5.513], "face": "(001)", "cells_in_the_ending": 1, "outer_planes_before_relaxing": "O₂, O at 0.9 Å, La₂Cr₂ at 1.2 Å, O at 1.6 Å (the cut goes through a plane of O₄, and leaves it partly filled, with O₂)", "on_the_relaxed_bare_face": "each element's outermost atom lies at a depth of 0.0 Å for O, 0.9 Å for La and 1.0 Å for Cr", "space_group_note": "The group is that without the spins. The cell was relaxed in a magnetic order of lower symmetry.", "hse06_gap_eV": 4.41, "r2scan_rvv10_gap_without_spin_orbit_coupling_eV": 2.45, "spin_orbit_coupling_included": false, "bare_ionisation_energy_eV": 6.25, "bare_electron_affinity_eV": 1.85}, "film": {"formula": "GaP", "space_group": "F-43m", "lattice_lengths_A": [5.434, 5.434, 5.434], "face": "(110)", "cells_in_the_ending": 1, "outer_planes_before_relaxing": "GaP, GaP at 1.9 Å", "on_the_relaxed_bare_face": "each element's outermost atom lies at a depth of 0.0 Å for P and 0.6 Å for Ga", "note": "The lattice lengths are the unstrained crystal's, and the bare levels the strained film's.", "hse06_gap_eV": 2.21, "r2scan_rvv10_gap_without_spin_orbit_coupling_eV": 1.79, "spin_orbit_coupling_included": true, "bare_ionisation_energy_eV": 5.76, "bare_electron_affinity_eV": 3.55}, "fit": "2 cells of GaP(110) on 1 of LaCrO₃(001), with [001] along [100], in 42.3 Å² and 110 atoms; the film is strained by +0.7% and +0.7% in the plane and −0.2% along its normal", "values": {"valence_offset_eV": 1.98, "conduction_offset_eV": -0.22, "work_of_separation_J_per_m2": 1.49, "shortest_distance_across_A": 1.96, "interface_dipole_eV": 1.48, "alignment": "straddling (type I), with the lower conduction edge in GaP and the higher valence edge in GaP"}, "standard_errors": {}, "definitions": {"valence_offset_eV": "The film's valence edge less the substrate's.", "conduction_offset_eV": "The film's conduction edge less the substrate's.", "work_of_separation_J_per_m2": "The energy to part the interface into two relaxed slabs, with the film still strained.", "shortest_distance_across_A": "The shortest distance between an atom of the substrate and one of the film.", "interface_dipole_eV": "How far joining raises the film's levels against the substrate's, from where a common vacuum level puts them."}, "search": ["the learned potential PET-MAD, with D3's dispersion, relaxed 32 placings of 2 pairs of endings, and has a work of separation of 1.50 J/m² for this one", "LaCrO₃ ends, before relaxing and in one cell of its face, in O₂, O at 0.9 Å, La₂Cr₂ at 1.2 Å, O at 1.6 Å (the cut goes through a plane of O₄, and leaves it partly filled, with O₂)", "GaP ends, before relaxing and in one cell of its face, in GaP, GaP at 1.9 Å", "the potential has no spin, and was given Ga in place of Cr"], "other_endings": ["in the same DFT with LaCrO₃ ending in O₂, O at 1.1 Å, La₂Cr₂ at 1.5 Å, O at 1.9 Å (the cut goes through a plane of O₄, and leaves it partly filled, with O₂), which ranks 0.61 J/m² behind: valence offset +1.51 eV, conduction offset −0.68 eV, dipole +0.85 eV and work of separation 0.78 J/m², with a bare ionisation energy of 6.42 eV for LaCrO₃ and Ga–O nearest across (its joined cell's furthest atom, of O, moved 0.69 Å)"], "bonding": "shortest distance across 1.96 Å (Ga–O, the film's atom first); contacts within 1.17 times their covalent radii and 0.7 Å of both atoms' shortest: Ga–O 4.7 per nm² at 1.96 Å, P–La 4.7 per nm² at 3.14 Å", "magnetism": ["bulk LaCrO₃ is antiferromagnetic, with 2.7 µB on Cr, which came lowest from 4 collinear starts in VASP's r²SCAN before it was relaxed, by 28 meV for each magnetic atom; longer and non-collinear orders weren't tried, and the real crystal's may differ", "in our DFT code's spheres, which differ from VASP's, its magnetic atoms nearest the interface have 2.2 µB on Cr, against 2.2 µB on Cr at the bare face; inside the slab they have 2.3 µB on Cr", "LaCrO₃'s cells are counted as magnetic ones, and its slab's moments needn't cancel", "LaCrO₃'s edges leave out spin–orbit coupling", "with spins started as in the bulk, the joined cell has 0.0 µB, and its parts 0.0"], "moments_of_the_structures_atoms_bohr_magnetons": [-0.04, 0.04, 0.0, 0.0, 2.23, -2.23, -0.0, -0.0, -0.0, 0.0, -0.0, 0.0, 0.0, -0.0, -2.28, 2.29, -0.0, -0.0, 0.0, -0.0, -0.0, 0.0, 0.0, -0.0, 2.32, -2.32, -0.0, 0.0, 0.0, -0.0, -0.0, 0.0, -0.0, -0.0, -2.32, 2.32, 0.0, -0.0, 0.0, -0.0, 0.0, -0.0, -0.0, -0.0, 2.3, -2.3, -0.0, 0.0, -0.0, 0.0, -0.0, 0.0, 0.0, -0.0, -2.28, 2.28, -0.0, 0.0, -0.0, 0.0, -0.0, 0.0, 0.0, -0.0, 2.24, -2.24, -0.0, -0.0, -0.02, 0.02, -0.0, -0.0, -0.0, -0.0, -0.0, 0.0, -0.0, -0.0, -0.0, 0.0, -0.0, -0.0, -0.0, -0.0, 0.0, -0.0, -0.0, 0.0, 0.0, -0.0, -0.0, 0.0, 0.0, 0.0, -0.0, -0.0, 0.0, 0.0, -0.0, -0.0, 0.0, 0.0, 0.0, 0.0, -0.0, 0.0, 0.0, -0.0, -0.0, 0.0], "structure": {"cell_A": [[5.47, 0.0, 0.0], [0.0, 7.74, 0.0], [0.0, 0.0, 51.2]], "symbols": "O O O La Cr Cr La O O O O O O La Cr Cr La O O O O O O La Cr Cr La O O O O O O La Cr Cr La O O O O O O La Cr Cr La O O O O O O La Cr Cr La O O O O O O La Cr Cr La O O O Ga P Ga P Ga P Ga P Ga P Ga P Ga P Ga P Ga P Ga P Ga P Ga P Ga P Ga P Ga P Ga P Ga P Ga P Ga P Ga P", "substrate_atoms": 70, "positions_from_the_learned_potential_A": [[1.79, 0.04, 6.77], [1.79, 3.83, 6.77], [5.21, 5.81, 7.36], [2.78, 1.94, 7.7], [0.19, 3.94, 7.78], [0.19, 7.67, 7.78], [2.72, 5.81, 7.69], [5.34, 1.93, 7.84], [4.02, 7.59, 8.95], [4.01, 4.02, 8.95], [1.2, 7.45, 9.38], [1.2, 4.15, 9.38], [2.62, 1.93, 10.12], [5.34, 5.81, 10.49], [2.74, 3.86, 10.51], [2.74, 0.01, 10.5], [0.06, 1.94, 10.47], [2.85, 5.8, 10.85], [4.23, 0.3, 11.76], [4.23, 3.57, 11.76], [1.5, 0.29, 12.02], [1.5, 3.58, 12.02], [0.04, 5.8, 12.89], [2.85, 1.94, 13.25], [0.0, 3.87, 13.27], [0.0, 0.0, 13.27], [2.62, 5.8, 13.3], [5.43, 1.94, 13.66], [3.97, 7.45, 14.52], [3.97, 4.16, 14.52], [1.24, 7.45, 14.78], [1.24, 4.16, 14.78], [2.69, 1.94, 15.64], [5.36, 5.8, 16.0], [2.74, 3.87, 16.03], [2.74, 0.0, 16.03], [0.11, 1.94, 16.05], [2.78, 5.8, 16.41], [4.23, 0.29, 17.28], [4.23, 3.58, 17.28], [1.5, 0.29, 17.54], [1.5, 3.58, 17.54], [0.04, 5.8, 18.4], [2.85, 1.94, 18.76], [0.0, 3.87, 18.78], [0.0, 0.0, 18.78], [2.62, 5.8, 18.81], [5.43, 1.94, 19.17], [3.94, 7.48, 19.98], [3.94, 4.13, 19.98], [1.23, 7.54, 20.35], [1.23, 4.07, 20.35], [2.72, 1.93, 21.31], [5.36, 5.81, 21.44], [2.77, 3.88, 21.57], [2.77, 7.73, 21.57], [0.12, 1.93, 21.55], [2.73, 5.81, 21.85], [4.4, 0.09, 22.62], [4.4, 3.78, 22.62], [1.8, 0.16, 23.37], [1.8, 3.71, 23.37], [0.18, 5.81, 23.9], [3.04, 1.93, 24.5], [0.07, 3.87, 24.15], [0.07, 7.74, 24.15], [2.9, 5.8, 24.33], [5.43, 1.94, 24.15], [4.18, 7.63, 25.49], [4.18, 3.98, 25.49], [2.77, 5.79, 43.84], [3.91, 3.85, 44.43], [5.13, 3.85, 42.39], [1.02, 5.79, 42.32], [2.41, 5.79, 40.39], [3.78, 3.86, 40.42], [5.13, 3.86, 38.5], [1.02, 5.79, 38.5], [2.39, 5.79, 36.58], [3.75, 3.86, 36.58], [5.13, 3.86, 34.66], [1.02, 5.79, 34.66], [2.39, 5.79, 32.74], [3.75, 3.86, 32.75], [5.14, 3.86, 30.83], [1.02, 5.8, 30.83], [2.39, 5.8, 28.9], [3.74, 3.86, 28.95], [5.22, 3.9, 27.14], [1.14, 5.8, 26.94], [2.77, 1.92, 43.84], [3.91, 7.72, 44.43], [5.13, 7.72, 42.39], [1.02, 1.92, 42.32], [2.41, 1.92, 40.39], [3.78, 7.73, 40.42], [5.13, 7.73, 38.5], [1.02, 1.92, 38.5], [2.39, 1.92, 36.58], [3.75, 7.73, 36.58], [5.13, 7.73, 34.66], [1.02, 1.92, 34.66], [2.39, 1.92, 32.74], [3.75, 7.73, 32.75], [5.14, 7.73, 30.83], [1.02, 1.92, 30.84], [2.37, 1.93, 28.9], [3.74, 7.74, 28.95], [5.22, 7.71, 27.14], [1.09, 1.93, 26.95]], "relaxed_positions_A": [[1.79, 0.04, 6.77], [1.79, 3.83, 6.77], [5.21, 5.81, 7.36], [2.78, 1.94, 7.7], [0.19, 3.94, 7.78], [0.19, 7.67, 7.78], [2.72, 5.81, 7.69], [5.34, 1.93, 7.84], [4.02, 7.59, 8.95], [4.01, 4.02, 8.95], [1.2, 7.45, 9.38], [1.2, 4.15, 9.38], [2.62, 1.93, 10.12], [5.34, 5.81, 10.49], [2.74, 3.86, 10.51], [2.74, 0.01, 10.5], [0.06, 1.94, 10.47], [2.85, 5.8, 10.85], [4.23, 0.3, 11.76], [4.23, 3.57, 11.76], [1.5, 0.29, 12.02], [1.5, 3.58, 12.02], [0.04, 5.8, 12.89], [2.85, 1.94, 13.25], [0.0, 3.87, 13.27], [0.0, 0.0, 13.27], [2.62, 5.8, 13.3], [5.43, 1.94, 13.66], [3.97, 7.45, 14.52], [3.97, 4.16, 14.52], [1.24, 7.45, 14.78], [1.24, 4.16, 14.78], [2.69, 1.94, 15.64], [5.36, 5.8, 16.0], [2.74, 3.87, 16.03], [2.74, 0.0, 16.03], [0.11, 1.94, 16.05], [2.78, 5.8, 16.41], [4.23, 0.29, 17.28], [4.23, 3.58, 17.28], [1.5, 0.29, 17.54], [1.5, 3.58, 17.54], [0.04, 5.8, 18.4], [2.85, 1.94, 18.76], [0.0, 3.87, 18.78], [0.0, 0.0, 18.78], [2.62, 5.8, 18.81], [5.43, 1.94, 19.17], [3.95, 7.46, 19.98], [3.95, 4.15, 19.98], [1.24, 7.54, 20.32], [1.24, 4.07, 20.32], [2.79, 1.94, 21.25], [5.42, 5.81, 21.48], [2.8, 3.88, 21.54], [2.8, 7.73, 21.54], [0.21, 1.94, 21.58], [2.78, 5.81, 21.83], [4.42, 0.09, 22.64], [4.42, 3.78, 22.64], [1.73, 0.19, 23.2], [1.73, 3.68, 23.2], [0.13, 5.81, 23.92], [2.98, 1.93, 24.42], [0.04, 3.86, 24.17], [0.04, 7.75, 24.17], [2.88, 5.8, 24.29], [5.42, 1.94, 24.16], [4.01, 7.65, 25.43], [4.01, 3.96, 25.43], [2.72, 5.79, 43.8], [3.85, 3.86, 44.4], [5.07, 3.86, 42.36], [0.96, 5.8, 42.28], [2.35, 5.8, 40.35], [3.72, 3.86, 40.39], [5.07, 3.86, 38.46], [0.96, 5.8, 38.46], [2.34, 5.8, 36.54], [3.7, 3.86, 36.54], [5.07, 3.86, 34.63], [0.96, 5.8, 34.63], [2.34, 5.8, 32.71], [3.7, 3.86, 32.71], [5.07, 3.86, 30.8], [0.96, 5.8, 30.78], [2.31, 5.8, 28.83], [3.67, 3.86, 28.9], [5.1, 3.89, 27.06], [1.04, 5.8, 26.84], [2.72, 1.92, 43.8], [3.85, 7.73, 44.4], [5.07, 7.73, 42.36], [0.96, 1.93, 42.28], [2.35, 1.93, 40.35], [3.72, 7.73, 40.39], [5.07, 7.73, 38.46], [0.96, 1.93, 38.46], [2.34, 1.93, 36.54], [3.7, 7.73, 36.54], [5.07, 7.73, 34.63], [0.96, 1.93, 34.63], [2.34, 1.93, 32.71], [3.7, 7.73, 32.71], [5.07, 7.73, 30.8], [0.96, 1.93, 30.79], [2.29, 1.93, 28.84], [3.67, 7.73, 28.9], [5.1, 7.71, 27.06], [1.02, 1.93, 26.86]], "largest_force_eV_per_A": 0.052}, "notes_on_the_results": {"warnings": ["LaCrO₃'s bare levels, and so the dipole, are those of its partly filled plane, and may be far from a real surface's. So may the line-up, where the crystals hardly bond."]}, "run_times": ["structure search with the learned potential PET-MAD and D3 (110 atoms): 187 s on 16 vCPUs (Intel Xeon).", "r²SCAN+rVV10 potentials and edges of a bulk crystal in our DFT code, 2 runs (2 to 20 atoms): 3 to 41 s each on 16 vCPUs (AMD EPYC, Intel Xeon).", "HSE06 band edges of a bulk crystal in our DFT code, 2 runs (2 to 20 atoms): 8 to 23 s each on 16 vCPUs (AMD EPYC, Intel Xeon).", "r²SCAN+rVV10 relaxation of a slab in our DFT code, 5 runs (40 to 110 atoms): 19 to 2,025 s each on 16 vCPUs (Intel Xeon).", "r²SCAN+rVV10 single point of a slab in our DFT code, 5 runs (40 to 110 atoms): 29 to 354 s each on 16 vCPUs (AMD EPYC, Intel Xeon)."]}